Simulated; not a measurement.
{"series": "Sb clusters on Ir(111)", "what_changes": "the number of atoms", "about": "These values are gathered from the members' own records, and the series may have further members that aren't given here. A pair of members is compared in the methods that have both. The methods disagree on it if two put it in opposite orders, each by more than any stated margin, and it's otherwise too close to tell if one is within that margin. Signs are counted likewise. A percentage is null where the mean size is within the margin. Agreement between methods doesn't show that they're right.", "quantities": [{"quantity": "binding of the last atom, against a lone adatom, in eV", "methods_and_checks": ["Slab DFT in our DFT code, on the lowest flat and heaped clusters that a search with learned potentials and DFT found. Each semilocal method relaxed those, and any hybrid's or VASP's values are single points. A positive binding is a gain. One that breaks or much stretches a bond of the slab counts as reacted, and is used only where no other was found, or where most clusters react. A cluster is heaped if an atom sits on top of others, or stands over 1.2 Å above one and clearly further from the slab, so an upright one counts. Any other is called flat, and can be tilted, puckered or even three-dimensional. Either may be a saddle. This method missed our own marks against measurements. In r²SCAN+rVV10, dimers' binding on metals had a median error of 47% (0.09 eV; always guessing the measured median gives 34%), too strong in 6 of 14, with the right sign in 10 of 11 changes over 0.1 eV. Lone atoms' binding, nearly all on metals, had a median error of 26% (0.53 eV; always guessing the measured median gives 15%), too strong in 21 of 26, with the right sign in 48 of 62 changes over 0.1 eV. Whether the flat cluster of six is the lower gave the observed wetting in 50 of 59 pairs, and wrongly said 'wets' in 9 and 'does not wet' in 0, while guessing that metals alone are wetted gets 50. No nitride, silica or passivated face was among these. The search can miss a form's lowest cluster, and the slab, its mesh or a sheet's cell can be too small. A search of twice the effort from another seed, on 25 random pairs whose surface mostly stays intact, ended over 0.1 eV lower for 8 of 129 structures and as much higher for 1 (by at most 1.2 eV, or 11% of that one's binding against free atoms). It found 6 forms that the first hadn't, and missed 3. With a denser mesh (and a metal one layer thicker) or a wider sheet, the binding per atom of 12 clusters of four against free atoms moved by at most 0.09 eV (2%). Heaped less flat moved by at most 0.11 eV (10% of its mean size), but for one case whose new search missed the lowest heap, by 2.0 eV."], "members": [{"member": "2 atoms", "r²SCAN+rVV10": -0.08, "RPBE": -0.08, "PBEsol": -0.07}, {"member": "3 atoms", "r²SCAN+rVV10": -0.17, "RPBE": -0.19, "PBEsol": -0.16}, {"member": "4 atoms", "r²SCAN+rVV10": -0.29, "RPBE": -0.31, "PBEsol": -0.25}, {"member": "5 atoms", "note": "Its own record lists doubts.", "r²SCAN+rVV10": -0.27, "RPBE": -0.32, "PBEsol": -0.26}, {"member": "6 atoms", "note": "Its own record lists doubts.", "r²SCAN+rVV10": -0.73, "RPBE": -0.73, "PBEsol": -0.66}], "agreement": {"margin": 0.05, "all methods": {"on_each_member's_sign": {"agree": 5, "disagree": 0}, "on_each_pair's_order": {"agree": 9, "disagree": 0, "too_close_to_tell": 1}}, "RPBE against r²SCAN+rVV10": {"on_each_member's_sign": {"agree": 5, "disagree": 0}, "on_each_pair's_order": {"agree": 9, "disagree": 0, "too_close_to_tell": 1}, "mean_difference": -0.018, "mean_absolute_difference_as_percent_of_the_mean_size": 5.8, "mean_absolute_difference_in_changes_between_members_as_percent_of_their_mean_size": 8.5}, "PBEsol against r²SCAN+rVV10": {"on_each_member's_sign": {"agree": 5, "disagree": 0}, "on_each_pair's_order": {"agree": 9, "disagree": 0, "too_close_to_tell": 1}, "mean_difference": 0.028, "mean_absolute_difference_as_percent_of_the_mean_size": 9.1, "mean_absolute_difference_in_changes_between_members_as_percent_of_their_mean_size": 10.6}}}, {"quantity": "heaped less flat, for the whole cluster (positive if flat is lower), in eV", "methods_and_checks": ["Slab DFT in our DFT code, on the lowest flat and heaped clusters that a search with learned potentials and DFT found. Each semilocal method relaxed those, and any hybrid's or VASP's values are single points. A positive binding is a gain. One that breaks or much stretches a bond of the slab counts as reacted, and is used only where no other was found, or where most clusters react. A cluster is heaped if an atom sits on top of others, or stands over 1.2 Å above one and clearly further from the slab, so an upright one counts. Any other is called flat, and can be tilted, puckered or even three-dimensional. Either may be a saddle. This method missed our own marks against measurements. In r²SCAN+rVV10, dimers' binding on metals had a median error of 47% (0.09 eV; always guessing the measured median gives 34%), too strong in 6 of 14, with the right sign in 10 of 11 changes over 0.1 eV. Lone atoms' binding, nearly all on metals, had a median error of 26% (0.53 eV; always guessing the measured median gives 15%), too strong in 21 of 26, with the right sign in 48 of 62 changes over 0.1 eV. Whether the flat cluster of six is the lower gave the observed wetting in 50 of 59 pairs, and wrongly said 'wets' in 9 and 'does not wet' in 0, while guessing that metals alone are wetted gets 50. No nitride, silica or passivated face was among these. The search can miss a form's lowest cluster, and the slab, its mesh or a sheet's cell can be too small. A search of twice the effort from another seed, on 25 random pairs whose surface mostly stays intact, ended over 0.1 eV lower for 8 of 129 structures and as much higher for 1 (by at most 1.2 eV, or 11% of that one's binding against free atoms). It found 6 forms that the first hadn't, and missed 3. With a denser mesh (and a metal one layer thicker) or a wider sheet, the binding per atom of 12 clusters of four against free atoms moved by at most 0.09 eV (2%). Heaped less flat moved by at most 0.11 eV (10% of its mean size), but for one case whose new search missed the lowest heap, by 2.0 eV."], "members": [{"member": "3 atoms", "r²SCAN+rVV10": 3.42, "RPBE": 2.91, "PBEsol": 3.23}, {"member": "4 atoms", "r²SCAN+rVV10": 3.33, "RPBE": 2.82, "PBEsol": 3.18}, {"member": "5 atoms", "note": "Its own record lists doubts.", "r²SCAN+rVV10": 3.38, "RPBE": 2.87, "PBEsol": 3.25}, {"member": "6 atoms", "note": "Its own record lists doubts.", "r²SCAN+rVV10": 3.32, "RPBE": 2.72, "PBEsol": 2.95}], "agreement": {"margin": 0.05, "all methods": {"on_each_member's_sign": {"agree": 4, "disagree": 0}, "on_each_pair's_order": {"agree": 2, "disagree": 0, "too_close_to_tell": 4}}, "RPBE against r²SCAN+rVV10": {"on_each_member's_sign": {"agree": 4, "disagree": 0}, "on_each_pair's_order": {"agree": 3, "disagree": 0, "too_close_to_tell": 3}, "mean_difference": -0.532, "mean_absolute_difference_as_percent_of_the_mean_size": 15.8, "mean_absolute_difference_in_changes_between_members_as_percent_of_their_mean_size": 77.1}, "PBEsol against r²SCAN+rVV10": {"on_each_member's_sign": {"agree": 4, "disagree": 0}, "on_each_pair's_order": {"agree": 2, "disagree": 0, "too_close_to_tell": 4}, "mean_difference": -0.21, "mean_absolute_difference_as_percent_of_the_mean_size": 6.2, "mean_absolute_difference_in_changes_between_members_as_percent_of_their_mean_size": 217.1}}}]}